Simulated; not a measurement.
{"series": "The size of Hg on a site of Si in crystals with a gap, at the charge -1", "what_changes": "the host", "about": "These values are gathered from the members' own records, and the series may have further members that aren't given here. A pair of members is compared in the methods that have both. The methods disagree on it if two put it in opposite orders, each by more than any stated margin, and it's otherwise too close to tell if one is within that margin. Signs are counted likewise. A percentage is null where the mean size is within the margin. Agreement between methods doesn't show that they're right.", "quantities": [{"quantity": "the relaxation volume with the Fermi level tied to the valence band's edge, in Å³", "methods_and_checks": ["Plane-wave PAW DFT, from supercells' stresses, with each method on its own lattice. Against measurements, and as a share of their mean size, HSE06 missed the volumes of 12 dopants in Si, Ge, GaAs and diamond by 20% on average, the pressure shifts of 16 levels in Si, Ge, GaAs and InP by 19%, and the traceless dipoles of 6 defects in Si and diamond by 26%, with every clear sign right. Most of those levels' shifts are largely the band's own. No other host was checked, and so no oxide or nitride."], "members": [{"member": "4H-SiC", "HSE06": 11.4, "DD-r²SCAN": 11.6, "r²SCAN": 11.6}, {"member": "SiGe ordered as zinc blende", "HSE06": 11.1, "DD-r²SCAN": 10.8, "r²SCAN": 10.8}, {"member": "α-quartz", "note": "This volume may depend on the supercell."}, {"member": "β-Si3N4", "HSE06": 15.3, "DD-r²SCAN": 15.2, "r²SCAN": 15.8}]}]}